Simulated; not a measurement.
{"property": "ideal tensile strength", "host": "GaN", "host_structure": "wurtzite", "load": "tension along [0 0 0 1]", "guest": "Si on 1 of 8 Ga sites", "cell": "Ga7SiN8", "series": ["The ideal strength of wurtzite GaN in tension along [0 0 0 1], with a guest on 1 of 8 Ga sites", "The ideal strength of wurtzite GaN in tension along [0 0 0 1], by its share of Si on Ga sites"], "definition": "The crystal is stretched along [0 0 0 1], which is z, with its atoms and the other five stresses relaxed. The x axis is along [2 -1 -1 0]. The guests form an ordered, neutral superlattice, whether or not so much would dissolve. Its planes of guests can set the peak, so a random solution's strength may be quite different. The ideal strength is the first peak of the true stress against the engineering strain, along a path that keeps the cell's periodicity and the symmetry that the load leaves. It is an upper bound for a crystal with no defects, and real ones usually fail far below it.", "method": "r²SCAN, PBEsol and RPBE each relaxed the crystal and followed its own path, in VASP 6.6.1 (a patched build), in a cell of 16 atoms with 576 k-points and Gaussian smearing of 0.1 eV. All values are from plane waves to 600 eV and the PAW datasets Ga_h, Si and N_GW_new. Stresses were corrected for the basis's Pulay stress. An optimiser of ours relaxed whatever the load's symmetry leaves free, until what was left should change the stress by about 1% or 0.02 GPa, though a point, even the peak, can be some 6% high where the crystal is about to give way. The highest point was then nudged, within that symmetry, and relaxed again more tightly. A fall of under 2% or 0.1 GPa isn't counted as a peak. The peak is the highest calculated point, so its strain can be off by half a step, and its stress can be about 2% low. HSE06 is a single point at r²SCAN's peak, on 18 k-points. Its stress is the slope of its energy along that path, with r²SCAN's change to the finer mesh added, so it only estimates its own peak. The runs had no spin, and at the highest stress a start from parallel moments found no lower state. With no load, the cell was also relaxed from a shake, which found nothing over 0.015 eV lower. It was then relaxed with each unlike bond of the guest pulled open by 1 Å, which found nothing over 0.01 eV lower. The pure host's path, on its own usual k-mesh, was tested near its highest stress, and further back if it was unstable there. The test took the phonons by finite displacements (Phonopy), at the 8 wavevectors of a supercell of 32 atoms with 81 k-points, and long waves in every direction from the elastic constants under that stress. It misses instabilities at other wavevectors, and any that has healed by that strain. Wavevectors are in the conventional cell's reciprocal vectors. Gaps are those on the k-mesh. There is no spin–orbit coupling, zero-point motion or temperature.", "known_errors": "Values of this sort haven't been checked against measurements. In a sample of cases, a finer k-mesh with less smearing moved most peaks by under 1%, but several metals' by up to 7%. Where a curve pauses, the mesh can also decide whether that pause counts as the first peak, and so change the value severalfold. Single points in a second code, our DFT code, on the same structures gave most peak stresses within 2%, and all over 1 GPa within 6%. Where PBEsol's peak was estimated in the same way as HSE06's, as a test, it missed that functional's own by 1% at the median, but by over 10% in a few cases. With free carriers the first slope is less certain than the peak. On the finer mesh with less smearing it rose by 6% with B in Si, though it didn't move with Si in AlN.", "peak_stress_GPa": {"r2SCAN": 23.9, "PBEsol": 24.1, "RPBE": 18.7, "HSE06": 23.9}, "agreement": "The methods span 5.4 GPa, or 24% of their mean size.", "strain_at_the_peak_percent": {"r2SCAN": 12.5, "PBEsol": 12.5, "RPBE": 10.9}, "how_the_path_ends": {"r2SCAN, PBEsol and RPBE": "The stress passes through a smooth peak."}, "earlier_instability": "Whether a distortion that the path forbids sets in earlier wasn't tested. In r²SCAN, in the pure host, no tested phonon or long wave is clearly unstable at a strain of 12.5%, where the stress is 99% of its highest.", "pure_host_peak_stress_on_the_same_k_points_GPa": {"r2SCAN": 34.6, "PBEsol": 33.5, "RPBE": 26.1}, "change_from_the_pure_host_percent": {"r2SCAN": -31.0, "PBEsol": -28.2, "RPBE": -28.4}, "agreement_on_the_change": "The methods agree on the sign. They span 2.8 percentage points, or 10% of their mean size.", "unstrained_crystal": {"space_group": "P3m1 (156)", "conventional_cell_to_which_the_indices_refer_as_a_mean_over_the_supercell": {"r2SCAN": {"a_ang": 3.177, "c_ang": 5.195, "gamma": 120.0}, "PBEsol": {"a_ang": 3.175, "c_ang": 5.197, "gamma": 120.0}, "RPBE": {"a_ang": 3.236, "c_ang": 5.287, "gamma": 120.0}}, "volume_that_the_guest_adds_good_to_about_1_r2SCAN_ang3": -1.1, "structure_r2SCAN": {"cell_ang": [[0.0, 0.0, 5.195], [6.353, 0.0, 0.0], [-3.177, 5.502, 0.0]], "atoms_ang": ["Ga 1.569 0.928 2.570", "N 0.000 1.834 1.722", "N 1.447 0.999 4.551", "Ga -1.569 4.596 0.038", "Ga 0.000 3.646 2.570", "N -1.593 4.583 2.005", "N 0.000 3.505 4.551", "Ga 3.177 1.811 0.038", "Ga 4.784 0.928 2.570", "N 3.177 1.839 2.005", "N 4.906 0.999 4.551", "Ga 1.569 4.596 0.038", "Ga 3.177 3.668 2.668", "N 1.593 4.583 2.005", "N 3.177 3.668 4.626", "Si 0.000 1.834 -0.062"]}}, "path_r2SCAN": {"columns": ["strain_percent", "stress_GPa", "energy_meV_per_atom", "volume_change_percent", "strain_along_x_percent", "strain_along_y_percent", "the_Ga–N_bond_that_stretches_most_ang", "gap_eV"], "rows": ["0.0 | -0.02 | 0.0 | 0.0 | 0.0 | 0.0 | 1.987 | 0.0", "1.0 | 2.96 | 1.0 | 0.5 | -0.2 | -0.2 | 2.001 | 0.0", "2.5 | 7.42 | 6.4 | 1.3 | -0.6 | -0.6 | 2.024 | 0.0", "5.0 | 14.3 | 25.3 | 2.8 | -1.1 | -1.1 | 2.074 | 0.0", "7.5 | 19.8 | 54.6 | 4.3 | -1.5 | -1.5 | 2.152 | 0.0", "10.0 | 23.1 | 91.6 | 6.0 | -1.8 | -1.8 | 2.272 | 0.0", "11.9 | 23.9 | 121.9 | 7.4 | -2.0 | -2.0 | 2.394 | 0.0", "12.5 | 23.9 | 131.9 | 8.0 | -2.0 | -2.0 | 2.439 | 0.0", "13.1 | 23.7 | 142.1 | 8.5 | -2.0 | -2.0 | 2.49 | 0.0", "13.8 | 23.0 | 151.8 | 9.1 | -2.1 | -2.1 | 2.55 | 0.0", "15.0 | 21.7 | 170.7 | 10.4 | -2.0 | -2.0 | 2.669 | 0.0"]}, "path_PBEsol_strain_percent_and_stress_GPa": "0.0 0.0; 1.0 2.8; 2.5 7.02; 5.0 13.7; 7.5 19.4; 10.0 23.1; 12.5 24.1; 13.8 23.6; 15.0 22.4", "path_RPBE_strain_percent_and_stress_GPa": "0.0 -0.02; 1.0 2.52; 2.5 6.29; 5.0 12.0; 7.5 16.3; 8.8 17.7; 10.0 18.5; 10.9 18.7; 12.5 18.2", "at_the_highest_stress_r2SCAN": {"space_group": "P3m1 (156)", "stresses_xx_yy_zz_yz_xz_xy_GPa_tension_positive": [0.02, 0.02, 23.9, 0.0, 0.0, 0.0], "bonds_in_the_cell_with_their_lengths_unstrained_and_here_ang": ["3 Ga–N: 1.99 to 2.44", "3 Ga–N: 1.97 to 2.13", "1 Ga–N: 1.96 to 2.11", "1 Si–N: 1.78 to 1.86", "3 Si–N: 1.77 to 1.78", "3 Ga–N: 1.95 to 1.96", "3 Ga–N: 2.00 to 2.00", "6 Ga–N: 1.93 to 1.93", "3 Ga–N: 1.95 to 1.94", "6 Ga–N: 2.03 to 1.98"], "structure": {"cell_ang": [[0.0, 0.0, 5.844], [6.225, 0.0, 0.0], [-3.112, 5.391, 0.0]], "atoms_ang": ["Ga 1.514 0.923 2.819", "N 0.000 1.797 1.847", "N 1.457 0.956 5.257", "Ga -1.578 4.480 0.070", "Ga 0.000 3.546 2.819", "N -1.571 4.484 2.198", "N 0.000 3.480 5.257", "Ga 3.112 1.822 0.070", "Ga 4.710 0.923 2.819", "N 3.112 1.814 2.198", "N 4.768 0.956 5.257", "Ga 1.578 4.480 0.070", "Ga 3.112 3.594 3.010", "N 1.571 4.484 2.198", "N 3.112 3.594 5.116", "Si 0.000 1.797 -0.008"]}}, "gaps_there_on_HSE06's_mesh_eV": {"HSE06": 0.0, "r2SCAN": 0.0}, "run_times": ["r²SCAN relaxation of the crystal, in VASP, 2 runs (4 atoms): 76 to 266 s each on 16 vCPUs (AMD EPYC).", "r²SCAN relaxations of the crystal with its guest, in VASP (16 atoms): 5,718 s on 32 vCPUs (AMD EPYC).", "r²SCAN relaxation of the crystal, in VASP, 2 runs (16 atoms): 3,635 to 12,332 s each on 32 vCPUs (AMD EPYC, Intel Xeon).", "r²SCAN relaxations along the path, in VASP, 3 runs (16 atoms): 395 to 1,439 s each on 32 vCPUs (AMD EPYC, Intel Xeon).", "r²SCAN relaxations along the path, in VASP, 2 runs (4 atoms): 985 to 1,068 s each on 16 vCPUs (AMD EPYC).", "r²SCAN phonons and stiffness of the unstrained crystal, in VASP (32 atoms): 2,977 s on 32 vCPUs (AMD EPYC).", "r²SCAN phonons and stiffness of the strained crystal, in VASP (32 atoms): 2,369 s on 32 vCPUs (Intel Xeon).", "r²SCAN single point at the peak, and a trial of moments, in VASP (16 atoms): 636 s on 32 vCPUs (AMD EPYC).", "HSE06 single point at the peak, in VASP (16 atoms): 513 s on 32 vCPUs (Intel Xeon).", "r²SCAN single point at the peak, in VASP (16 atoms): 52 s on 32 vCPUs (AMD EPYC).", "PBEsol relaxation of the crystal, in VASP (16 atoms): 252 s on 32 vCPUs (AMD EPYC).", "PBEsol relaxations along the path, in VASP (16 atoms): 869 s on 32 vCPUs (Intel Xeon).", "PBEsol relaxation of the crystal, in VASP (4 atoms): 56 s on 16 vCPUs (Intel Xeon).", "PBEsol relaxations along the path, in VASP (4 atoms): 428 s on 16 vCPUs (AMD EPYC).", "RPBE relaxation of the crystal, in VASP (16 atoms): 433 s on 32 vCPUs (AMD EPYC).", "RPBE relaxations along the path, in VASP, 2 runs (16 atoms): 284 to 1,236 s each on 32 vCPUs (AMD EPYC).", "RPBE relaxation of the crystal, in VASP (4 atoms): 56 s on 16 vCPUs (AMD EPYC).", "RPBE relaxations along the path, in VASP (4 atoms): 393 s on 16 vCPUs (AMD EPYC)."]}